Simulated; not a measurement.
{"formula": "Y2Pt4CuAs3", "space_group": "P-4m2", "property": "Bader charges", "method": {"name": "r²SCAN, with Bader's analysis of the density", "program": "our DFT code", "known_error": "In our tests on over 100 crystals, our DFT code's and VASP's mean charges of an element differed by 0.01 e in the median, and by about 0.3 e at most, in perchlorates, where our DFT code's match a calculation with all the electrons."}, "notes": ["Sites are numbered by element in the order of the structure's list, and are given only where an element's atoms differ by 0.05 e or more.", "A Bader charge is not an oxidation state: in a salt it's usually smaller, and in an alloy it also counts how the atoms share the space.", "Our own script averages the atoms' charges, and gives any maximum of the density on a bond between two like atoms of a non-metal or metalloid to those atoms.", "Electrons between the atoms, as in an electride, count as an atom's unless the density has a maximum there.", "The values leave out spin–orbit coupling."], "structure": {"cell": {"a": 4.274, "c": 10.022}, "sites": [["Y", "2g", 0, 0.5, 0.2464], ["Pt", "1a", 0, 0, 0], ["Pt", "1b", 0.5, 0.5, 0], ["Pt", "2g", 0, 0.5, 0.6256], ["Cu", "1c", 0.5, 0.5, 0.5], ["As", "1d", 0, 0, 0.5], ["As", "2g", 0, 0.5, 0.8634]], "relaxed_in": "r²SCAN", "starting_structure": "a guess, made by putting other elements into a known structure and scaling its cell"}, "values": {"mean_charges_e": {"Y": 1.85, "Pt": -0.89, "Cu": 0.14, "As": -0.09}, "charges_of_unlike_sites_e": {"Pt1": -0.73, "Pt2": -0.71, "Pt3": -1.06}, "mean_basin_volumes_Å3": {"Y": 15.7, "Pt": 21.8, "Cu": 13.0, "As": 17.2}}, "ground_state": {"method": "r²SCAN", "program": "our DFT code", "energy_above_hull_meV_per_atom": 150, "magnetic_order": "none"}, "run_times": {"this_property": ["Our DFT code, r²SCAN single point with Bader charges (10 atoms, 486 k-points): 47 s on 4 vCPUs (AMD EPYC)."]}}